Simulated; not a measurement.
{"title": "Ordered monolayers of R–NH₂ (R = butyl) on bare hexagonal La₂O₃(0001)", "method": "Plane-wave PAW DFT in VASP 6.6.1, at 0 K with no vibrations. rev-vdW-DF2 relaxed the structures, and r²SCAN+rVV10, optB88-vdW and BEEF-vdW are single points on those. The three vdW-DFs use VASP's recommended PAW datasets at 500 eV, and r²SCAN+rVV10 harder ones at 600 eV. The single points have real-space projectors, a dipole correction and on a metal a finer mesh of k-points than the relaxations. Smearing is Gaussian, of 0.15 eV on a metal and otherwise 0.03, and energies are extrapolated to none. At each density, rigid molecules with extended chains were packed from random starts, the learned potential PET-MAD-S with D3 relaxed and varied the best of those, and DFT relaxed the lowest few. The free molecule is the lowest of up to four conformers, with its chain extended. A second search on the potential began from the lowest arrangements of the heads and their protons that it had found with ethyl tails.", "known_errors": "This kind of calculation missed our marks against measured monolayers, each of which was compared at its measured density, or else at the one with the lowest energy per molecule. For 33 layers the change of work function was off by 0.5 to 0.6 eV (69 to 87%, by the functional), mostly too negative, which is about as poor as guessing one value. Only 8 of those were measured from a clean face, and there rev-vdW-DF2 was off by 0.4 eV (56%). The tilts of 22 were off by 23° (109%), mostly too large. The thicknesses of 13 were off by 18%, and the densities of 18 by 19%, both mostly too small. The energies are unchecked. A second, harder search of 55 random layers found a packing over 0.1 eV lower for 3 of them, by up to 0.3 eV (16%). It moved their changes of work function, which depend strongly on the packing, by about 0.14 eV (12%) on average, and by up to 1.6 eV. Finer k-points moved 16 layers' energies by at most 0.02 eV (0.3% on average). The layer is a perfect crystal with at most three molecules in its cell, on a flat face. So small a cell can space the heads unevenly, which overstates a layer's crowding. A real layer has disordered chains, domains and pinholes, and may rebuild the face, as thiolates do on Cu, Ag and Au by binding adatoms. The search started from the stated form of the head, with acidic protons free to move, so another form may be lower. No barrier to forming the layer, or to its falling apart, was calculated. The energies leave out the entropy that a gas loses on binding, and any solvent, so they don't by themselves say which density forms. ", "face": {"name": "bare hexagonal La₂O₃(0001)", "made": "The slab was cut from the bulk crystal, with 2 layers of five planes, of which the lowest is held. Its back is bare and relaxed. It keeps the lattice constants of r²SCAN+rVV10, and was relaxed again in each layer's own cell."}, "molecule": {"formula": "C₄H₁₁N", "smiles": "NCCCC", "R": "butyl"}, "equation": "R–NH₂ → RNH₂*", "notation": "* marks what is on the face, and a negative energy is downhill from the clean face and the gas. A tilt is from the face's normal, and the thickness runs from the clean face's highest atom to each molecule's highest, both other than H, and is averaged over the cell's molecules. The change of work function is that of the vacuum level over the face, against that under the slab. It leaves out band bending.", "layers": [{"molecules_per_nm²": 4.99, "area_per_molecule_Å²": 20.0, "molecules_in_the_cell": 2, "k_points": "3×3", "energy_of_the_equation_per_molecule_eV": {"rev-vdW-DF2": -0.78, "r²SCAN+rVV10": -0.88, "optB88-vdW": -0.98, "BEEF-vdW": -0.38}, "energy_per_area_in_rev-vdW-DF2_eV_per_nm²": -3.9, "change_of_work_function_eV": {"rev-vdW-DF2": -1.48, "r²SCAN+rVV10": -1.44, "optB88-vdW": -1.48, "BEEF-vdW": -1.47}, "tilt_of_each_tail_degrees": [38, 54], "thickness_Å": 5.7, "gauche_bonds_within_the_cell's_tails": 0, "each_molecule's_bonds_to_the_face_Å": ["N–La 2.94", "N–La 2.81"], "packings_relaxed_with_the_potential": 240, "DFT's_other_packings_above_it_eV_per_molecule": [0.01, 0.02, 0.03]}, {"molecules_per_nm²": 3.74, "area_per_molecule_Å²": 26.7, "molecules_in_the_cell": 2, "k_points": "2×3", "energy_of_the_equation_per_molecule_eV": {"rev-vdW-DF2": -0.98, "r²SCAN+rVV10": -1.06, "optB88-vdW": -1.18, "BEEF-vdW": -0.7}, "energy_per_area_in_rev-vdW-DF2_eV_per_nm²": -3.7, "change_of_work_function_eV": {"rev-vdW-DF2": -1.2, "r²SCAN+rVV10": -1.17, "optB88-vdW": -1.2, "BEEF-vdW": -1.2}, "tilt_of_each_tail_degrees": [71, 71], "thickness_Å": 4.5, "gauche_bonds_within_the_cell's_tails": 0, "each_molecule's_bonds_to_the_face_Å": ["N–La 2.75", "N–La 2.75"], "packings_relaxed_with_the_potential": 239, "DFT's_other_packings_above_it_eV_per_molecule": [0.0, 0.17]}, {"molecules_per_nm²": 2.99, "area_per_molecule_Å²": 33.4, "molecules_in_the_cell": 2, "k_points": "2×3", "energy_of_the_equation_per_molecule_eV": {"rev-vdW-DF2": -0.99, "r²SCAN+rVV10": -1.06, "optB88-vdW": -1.19, "BEEF-vdW": -0.76}, "energy_per_area_in_rev-vdW-DF2_eV_per_nm²": -3.0, "change_of_work_function_eV": {"rev-vdW-DF2": -1.18, "r²SCAN+rVV10": -1.15, "optB88-vdW": -1.18, "BEEF-vdW": -1.18}, "tilt_of_each_tail_degrees": [74, 73], "thickness_Å": 4.0, "gauche_bonds_within_the_cell's_tails": 0, "each_molecule's_bonds_to_the_face_Å": ["N–La 2.70", "N–La 2.76"], "packings_relaxed_with_the_potential": 240, "DFT's_other_packings_above_it_eV_per_molecule": [0.03, 0.16]}], "between_the_densities": {"molecules_per_nm²_with_the_lowest_energy_per_molecule": {"rev-vdW-DF2": 2.99, "r²SCAN+rVV10": 3.74, "optB88-vdW": 2.99, "BEEF-vdW": 2.99}, "one_density_is_within_0.05_eV_of_the_lowest_in_every_method": true, "energy_of_each_added_molecule_eV": {"from 2.99 to 3.74 per nm²": {"rev-vdW-DF2": -0.9, "r²SCAN+rVV10": -1.1, "optB88-vdW": -1.1, "BEEF-vdW": -0.4}, "from 3.74 to 4.99 per nm²": {"rev-vdW-DF2": -0.2, "r²SCAN+rVV10": -0.3, "optB88-vdW": -0.4, "BEEF-vdW": 0.6}}, "note": "An added molecule's energy is a small difference between two layers, which magnifies their errors several times."}, "structure_of_one_layer": {"molecules_per_nm²": 4.99, "cell_Å": [[-5.893, -3.402, 0.0], [0.0, -6.805, 0.0], [0.0, 0.0, 36.0]], "atoms_Å": ["O -1.97 -5.67 1.00 held", "La -3.93 -4.54 1.60 held", "O -3.93 -6.80 3.11 held", "La -1.97 -5.67 4.59 held", "O -3.93 -4.54 5.24 held", "O -1.99 -5.66 7.02", "La -3.91 -4.53 7.71", "O -3.92 -6.94 9.17", "La -1.94 -5.71 10.74", "O -3.96 -4.55 11.05", "O -0.00 -2.27 1.00 held", "La -1.97 -1.14 1.60 held", "O -1.97 -3.40 3.11 held", "La -0.00 -2.27 4.59 held", "O -1.97 -1.14 5.24 held", "O 0.02 -2.25 7.06", "La -1.99 -1.13 7.68", "O -1.89 -3.36 9.15", "La -0.05 -2.28 10.58", "O -1.96 -1.17 11.40", "O -3.93 -2.27 1.00 held", "La -0.00 -4.54 1.60 held", "O -0.00 -6.80 3.11 held", "La -3.93 -2.27 4.59 held", "O -0.00 -4.54 5.24 held", "O -3.94 -2.30 7.02", "La -0.01 -4.55 7.69", "O -0.12 0.10 9.21", "La -3.95 -2.23 10.75", "O 0.00 -4.45 11.42", "N -4.71 -2.72 13.55", "C -5.49 -3.93 13.89", "C -5.65 -4.21 15.39", "C -6.40 -5.51 15.67", "C -6.56 -5.82 17.17", "H -5.32 -1.94 13.27", "H -4.11 -2.42 14.32", "H -4.99 -4.81 13.43", "H -6.47 -3.86 13.40", "H -4.65 -4.25 15.86", "H -6.17 -3.37 15.88", "H -5.88 -6.35 15.18", "H -7.39 -5.47 15.19", "H -5.58 -5.90 17.67", "H -7.12 -5.02 17.68", "H -7.10 -6.76 17.33", "N -2.14 -4.74 13.37", "C -2.18 -5.05 14.80", "C -2.95 -6.33 15.07", "C -3.09 -6.62 16.57", "C -3.85 -7.92 16.87", "H -1.36 -4.11 13.13", "H -3.01 -4.28 13.05", "H -2.62 -4.22 15.40", "H -1.14 -5.15 15.15", "H -3.95 -6.26 14.60", "H -2.45 -7.17 14.55", "H -3.61 -5.77 17.05", "H -2.09 -6.66 17.03", "H -4.85 -7.91 16.42", "H -3.31 -8.79 16.47", "H -3.97 -8.08 17.95"]}, "run_times": ["rev-vdW-DF2 relaxation of a molecule in VASP, with the learned potential PET-MAD-S choosing the steps, 2 runs (16 atoms): 189 to 276 s each on 32 vCPUs (AMD EPYC).", "single points of a molecule in VASP, in rev-vdW-DF2, optB88-vdW, BEEF-vdW (16 atoms): 224 s on 32 vCPUs (AMD EPYC).", "single points of a molecule in VASP, in r²SCAN+rVV10 (16 atoms): 197 s on 32 vCPUs (Intel Xeon).", "search over packings with the learned potential PET-MAD-S and D3, 19 runs (50 to 82 atoms): 179 to 552 s each on 32 vCPUs (AMD EPYC, Intel Xeon).", "rev-vdW-DF2 relaxation in VASP, with the learned potential PET-MAD-S choosing the steps, 10 runs (62 to 82 atoms): 745 to 3,246 s each on 32 vCPUs (AMD EPYC, Intel Xeon).", "rev-vdW-DF2 relaxation in VASP, with the learned potential PET-MAD-S choosing the steps, 7 runs (30 to 50 atoms): 453 to 1,996 s each on 16 vCPUs (AMD EPYC, Intel Xeon).", "single points in VASP, in rev-vdW-DF2, optB88-vdW, BEEF-vdW, 3 runs (62 to 82 atoms): 712 to 1,016 s each on 32 vCPUs (AMD EPYC, Intel Xeon).", "single points in VASP, in r²SCAN+rVV10, 6 runs (30 to 82 atoms): 914 to 2,588 s each on 32 vCPUs (AMD EPYC, Intel Xeon).", "single points in VASP, in rev-vdW-DF2, with spin, 3 runs (62 to 82 atoms): 553 to 880 s each on 32 vCPUs (AMD EPYC).", "single points in VASP, in rev-vdW-DF2, optB88-vdW, BEEF-vdW, 3 runs (30 to 50 atoms): 2,128 to 2,767 s each on 16 vCPUs (AMD EPYC, Intel Xeon)."]}